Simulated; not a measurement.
{"series": "Reactions of Co(tmeda)Cl2 in the gas: abstraction at Co–Cl", "what_changes": "the other molecule", "about": "These values are gathered from the members' own records, and the series may have further members that aren't given here. A pair of members is compared in the methods that have both. The methods disagree on it if two put it in opposite orders, each by more than any stated margin, and it's otherwise too close to tell if one is within that margin. Signs are counted likewise. A percentage is null where the mean size is within the margin. Agreement between methods doesn't show that they're right.", "quantities": [{"quantity": "the reaction's enthalpy at 298 K, in kJ/mol", "methods_and_checks": ["Single points in def2-TZVPD in PySCF, on ωB97X-D3(BJ) structures (or in a few cases ωB97X-V's) that the learned potential OrbMol-v2 proposed, with harmonic thermal terms. Each is one reaction of free molecules in the gas, which was listed by rule, and the pair may react faster in another way. Against measurements on small molecules, ωB97M-V missed three of our five marks. Its reaction enthalpies are off by 7 kJ/mol on average (8%) in 27 cases with no transition metal, which passed, and by 20 (24%) in 14 with one, which missed. Its 16 rates of abstraction are off threefold on average, which passed. Its 12 other rates are off twentyfold, and their changes between like cases by 106%, which missed. The worst are its only two of transition metals: Ti(NMe2)4 with NH3 is ten million times too slow, for no known reason, and Fe(CO)4 with H2, which changes spin, 20,000 times too fast. Its 20 activation energies are off by 7 kJ/mol (42%), which missed. In that order CCSD(T), which lacks that Ti case, is off by 6%, 16%, elevenfold, eightfold and 21%. Four more cases have no calculated rate. Nearly all the rates are of silanes and germanes, and none is of Mo, W, Ru, Rh or Ir, nor of an exchange between centres, a silylation, an addition to an oxo or a transfer of O."], "members": [{"member": "Co(tmeda)Cl2 + CH3 → Co(tmeda)Cl + CH3Cl (tmeda is tetramethylethylenediamine, C6H16N2) (Co(tmeda)Cl2 as a quartet) (Co(tmeda)Cl as a triplet)", "note": "Its own record has doubts.", "ωB97M-V": 54.8, "PW6B95-D3(BJ)": 56.9, "PBE0-D3(BJ)": 65.7, "r²SCAN-D4": 70.4}, {"member": "Co(tmeda)Cl2 + H → Co(tmeda)Cl + HCl (tmeda is tetramethylethylenediamine, C6H16N2) (Co(tmeda)Cl2 as a quartet) (Co(tmeda)Cl as a triplet)", "note": "Its own record has doubts.", "ωB97M-V": -21.5, "PW6B95-D3(BJ)": -17.1, "PBE0-D3(BJ)": -6.4, "r²SCAN-D4": -20.7}, {"member": "Co(tmeda)Cl2 + SiCl3 → Co(tmeda)Cl + SiCl4 (tmeda is tetramethylethylenediamine, C6H16N2) (Co(tmeda)Cl2 as a quartet) (Co(tmeda)Cl as a triplet)", "note": "Its own record has doubts.", "ωB97M-V": -54.4, "PW6B95-D3(BJ)": -38.5, "PBE0-D3(BJ)": -29.9, "r²SCAN-D4": -37.8}, {"member": "Co(tmeda)Cl2 + SiH3 → Co(tmeda)Cl + SiH3Cl (tmeda is tetramethylethylenediamine, C6H16N2) (Co(tmeda)Cl2 as a quartet) (Co(tmeda)Cl as a triplet)", "note": "Its own record has doubts.", "ωB97M-V": -51.9, "PW6B95-D3(BJ)": -43.0, "PBE0-D3(BJ)": -30.5, "r²SCAN-D4": -38.1}], "agreement": {"margin": 4.0, "all methods": {"on_each_member's_sign": {"agree": 4, "disagree": 0}, "on_each_pair's_order": {"agree": 5, "disagree": 0, "too_close_to_tell": 1}}, "PW6B95-D3(BJ) against ωB97M-V": {"on_each_member's_sign": {"agree": 4, "disagree": 0}, "on_each_pair's_order": {"agree": 5, "disagree": 0, "too_close_to_tell": 1}, "mean_difference": 7.82, "mean_absolute_difference_as_percent_of_the_mean_size": 17.1, "mean_absolute_difference_in_changes_between_members_as_percent_of_their_mean_size": 12.8}, "PBE0-D3(BJ) against ωB97M-V": {"on_each_member's_sign": {"agree": 4, "disagree": 0}, "on_each_pair's_order": {"agree": 5, "disagree": 0, "too_close_to_tell": 1}, "mean_difference": 18.0, "mean_absolute_difference_as_percent_of_the_mean_size": 39.4, "mean_absolute_difference_in_changes_between_members_as_percent_of_their_mean_size": 13.2}, "r²SCAN-D4 against ωB97M-V": {"on_each_member's_sign": {"agree": 4, "disagree": 0}, "on_each_pair's_order": {"agree": 5, "disagree": 0, "too_close_to_tell": 1}, "mean_difference": 11.7, "mean_absolute_difference_as_percent_of_the_mean_size": 25.6, "mean_absolute_difference_in_changes_between_members_as_percent_of_their_mean_size": 13.7}}}, {"quantity": "the enthalpy of the fastest path's highest saddle over the free reactants at 298 K, in kJ/mol", "methods_and_checks": ["Single points in def2-TZVPD in PySCF, on ωB97X-D3(BJ) structures (or in a few cases ωB97X-V's) that the learned potential OrbMol-v2 proposed, with harmonic thermal terms. Each is one reaction of free molecules in the gas, which was listed by rule, and the pair may react faster in another way. Against measurements on small molecules, ωB97M-V missed three of our five marks. Its reaction enthalpies are off by 7 kJ/mol on average (8%) in 27 cases with no transition metal, which passed, and by 20 (24%) in 14 with one, which missed. Its 16 rates of abstraction are off threefold on average, which passed. Its 12 other rates are off twentyfold, and their changes between like cases by 106%, which missed. The worst are its only two of transition metals: Ti(NMe2)4 with NH3 is ten million times too slow, for no known reason, and Fe(CO)4 with H2, which changes spin, 20,000 times too fast. Its 20 activation energies are off by 7 kJ/mol (42%), which missed. In that order CCSD(T), which lacks that Ti case, is off by 6%, 16%, elevenfold, eightfold and 21%. Four more cases have no calculated rate. Nearly all the rates are of silanes and germanes, and none is of Mo, W, Ru, Rh or Ir, nor of an exchange between centres, a silylation, an addition to an oxo or a transfer of O."], "members": [{"member": "Co(tmeda)Cl2 + CH3 → Co(tmeda)Cl + CH3Cl (tmeda is tetramethylethylenediamine, C6H16N2) (Co(tmeda)Cl2 as a quartet) (Co(tmeda)Cl as a triplet)", "note": "Its own record has doubts.", "ωB97M-V": 91.4, "PW6B95-D3(BJ)": 80.7, "PBE0-D3(BJ)": 88.7, "r²SCAN-D4": 65.7}, {"member": "Co(tmeda)Cl2 + H → Co(tmeda)Cl + HCl (tmeda is tetramethylethylenediamine, C6H16N2) (Co(tmeda)Cl2 as a quartet) (Co(tmeda)Cl as a triplet)", "note": "Its own record has doubts.", "ωB97M-V": -52.9, "PW6B95-D3(BJ)": -53.7, "PBE0-D3(BJ)": -50.3, "r²SCAN-D4": -79.7}, {"member": "Co(tmeda)Cl2 + SiH3 → Co(tmeda)Cl + SiH3Cl (tmeda is tetramethylethylenediamine, C6H16N2) (Co(tmeda)Cl2 as a quartet) (Co(tmeda)Cl as a triplet)", "note": "Its own record has doubts.", "ωB97M-V": -68.8, "PW6B95-D3(BJ)": -73.4, "PBE0-D3(BJ)": -62.5, "r²SCAN-D4": -86.5}], "agreement": {"margin": 4.0, "all methods": {"on_each_member's_sign": {"agree": 3, "disagree": 0}, "on_each_pair's_order": {"agree": 3, "disagree": 0}}, "PW6B95-D3(BJ) against ωB97M-V": {"on_each_member's_sign": {"agree": 3, "disagree": 0}, "on_each_pair's_order": {"agree": 3, "disagree": 0}, "mean_difference": -5.37, "mean_absolute_difference_as_percent_of_the_mean_size": 7.6, "mean_absolute_difference_in_changes_between_members_as_percent_of_their_mean_size": 6.2}, "PBE0-D3(BJ) against ωB97M-V": {"on_each_member's_sign": {"agree": 3, "disagree": 0}, "on_each_pair's_order": {"agree": 3, "disagree": 0}, "mean_difference": 2.07, "mean_absolute_difference_as_percent_of_the_mean_size": 5.4, "mean_absolute_difference_in_changes_between_members_as_percent_of_their_mean_size": 5.6}, "r²SCAN-D4 against ωB97M-V": {"on_each_member's_sign": {"agree": 3, "disagree": 0}, "on_each_pair's_order": {"agree": 3, "disagree": 0}, "mean_difference": -23.4, "mean_absolute_difference_as_percent_of_the_mean_size": 32.9, "mean_absolute_difference_in_changes_between_members_as_percent_of_their_mean_size": 5.7}}}]}